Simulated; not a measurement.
{"series": "Wet etching by F⁻, with 1 further water molecule: Si(OH)₃ bound to another Si through O", "what_changes": "the group that leaves", "about": "These values are gathered from the members' own records, and the series may have further members that aren't given here. A pair of members is compared in the methods that have both. The methods disagree on it if two put it in opposite orders, each by more than any stated margin, and it's otherwise too close to tell if one is within that margin. Signs are counted likewise. A percentage is null where the mean size is within the margin. Agreement between methods doesn't show that they're right.", "quantities": [{"quantity": "the free-energy barrier at 25 °C, in kJ/mol, as the largest rise from the separate reactants, their complex or an intermediate", "methods_and_checks": ["Each cluster is a free molecule, whose name gives the bond that breaks after a dash, or as atoms 1 and 2 of its SMILES, and one step's rate isn't a film's etch rate. The functionals' values are def2-TZVPD single points by PySCF 2.15.1, in SMD water unless another continuum is named, on B3LYP-D4's structures, which a learned potential proposed, and with B3LYP-D4's vibrations. Any CCSD(T) is Psi4 1.11's DLPNO, with MP2's correction to the basis limit and ωB97M-V's solvation. The separate reactants are the cluster alone, and the etchant with its waters, each at 1 mol/L but for water, which is pure. Every method's barrier is along the path whose top is the lowest found by ωB97M-V, though it may start from a minimum beside that path, and every method's highest free energy is on that same path, which needn't be the lowest by the other methods. These calculations missed their check against measurements. ωB97M-V's barriers are 13 kJ/mol (17%) off on average for molecules in water, and order 49 of 53 clearly different pairs rightly, but its differences are about as far off as the measured ones are large. Against films' etch rates it's 27 kJ/mol (30%) off for Si, Ge and their compounds, and 44 (54%) too low for metals' oxides. It orders only 24 of 35 clear pairs of films rightly, and wrongly makes nitride faster than silica in dilute HF, and Ge slower than Si in H₂O₂.", "The continuum alone hydrates a small ion too weakly, so with few waters the separate reactants lie too high, by tens of kJ/mol where there are none, and the levels above them are too low. The barrier can still be much higher, with so little water to carry a proton or hydrate the group that leaves."], "members": [{"member": "Si(OH)₃–OSiH₃", "note": "Associative.", "ωB97M-V": 39.7, "PBE0-D3(BJ)": 43.4, "r²SCAN-D4": 37.0, "LC-ωPBE-D3(BJ)": 45.8, "CCSD(T)": 39.7, "ωB97M-V in C-PCM": 38.4}, {"member": "Si(OH)₃–OSi(OH)₃", "note": "Associative.", "ωB97M-V": 47.4, "PBE0-D3(BJ)": 52.8, "r²SCAN-D4": 50.6, "LC-ωPBE-D3(BJ)": 52.0, "CCSD(T)": 43.9, "ωB97M-V in C-PCM": 50.1}], "agreement": {"margin": 4.0, "all methods": {"on_each_member's_sign": {"agree": 2, "disagree": 0}, "on_each_pair's_order": {"agree": 1, "disagree": 0}}, "PBE0-D3(BJ) against ωB97M-V": {"on_each_member's_sign": {"agree": 2, "disagree": 0}, "on_each_pair's_order": {"agree": 1, "disagree": 0}, "mean_difference": 4.55, "mean_absolute_difference_as_percent_of_the_mean_size": 10.4, "mean_absolute_difference_in_changes_between_members_as_percent_of_their_mean_size": 22.1}, "r²SCAN-D4 against ωB97M-V": {"on_each_member's_sign": {"agree": 2, "disagree": 0}, "on_each_pair's_order": {"agree": 1, "disagree": 0}, "mean_difference": 0.25, "mean_absolute_difference_as_percent_of_the_mean_size": 6.8, "mean_absolute_difference_in_changes_between_members_as_percent_of_their_mean_size": 76.6}, "LC-ωPBE-D3(BJ) against ωB97M-V": {"on_each_member's_sign": {"agree": 2, "disagree": 0}, "on_each_pair's_order": {"agree": 1, "disagree": 0}, "mean_difference": 5.35, "mean_absolute_difference_as_percent_of_the_mean_size": 12.3, "mean_absolute_difference_in_changes_between_members_as_percent_of_their_mean_size": 19.5}, "CCSD(T) against ωB97M-V": {"on_each_member's_sign": {"agree": 2, "disagree": 0}, "on_each_pair's_order": {"agree": 1, "disagree": 0}, "mean_difference": -1.75, "mean_absolute_difference_as_percent_of_the_mean_size": 4.0, "mean_absolute_difference_in_changes_between_members_as_percent_of_their_mean_size": 45.5}, "ωB97M-V in C-PCM against ωB97M-V": {"on_each_member's_sign": {"agree": 2, "disagree": 0}, "on_each_pair's_order": {"agree": 1, "disagree": 0}, "mean_difference": 0.7, "mean_absolute_difference_as_percent_of_the_mean_size": 4.6, "mean_absolute_difference_in_changes_between_members_as_percent_of_their_mean_size": 51.9}}}, {"quantity": "the path's highest free energy above the separate reactants at 25 °C, in kJ/mol", "methods_and_checks": ["Each cluster is a free molecule, whose name gives the bond that breaks after a dash, or as atoms 1 and 2 of its SMILES, and one step's rate isn't a film's etch rate. The functionals' values are def2-TZVPD single points by PySCF 2.15.1, in SMD water unless another continuum is named, on B3LYP-D4's structures, which a learned potential proposed, and with B3LYP-D4's vibrations. Any CCSD(T) is Psi4 1.11's DLPNO, with MP2's correction to the basis limit and ωB97M-V's solvation. The separate reactants are the cluster alone, and the etchant with its waters, each at 1 mol/L but for water, which is pure. Every method's barrier is along the path whose top is the lowest found by ωB97M-V, though it may start from a minimum beside that path, and every method's highest free energy is on that same path, which needn't be the lowest by the other methods. These calculations missed their check against measurements. ωB97M-V's barriers are 13 kJ/mol (17%) off on average for molecules in water, and order 49 of 53 clearly different pairs rightly, but its differences are about as far off as the measured ones are large. Against films' etch rates it's 27 kJ/mol (30%) off for Si, Ge and their compounds, and 44 (54%) too low for metals' oxides. It orders only 24 of 35 clear pairs of films rightly, and wrongly makes nitride faster than silica in dilute HF, and Ge slower than Si in H₂O₂.", "The continuum alone hydrates a small ion too weakly, so with few waters the separate reactants lie too high, by tens of kJ/mol where there are none, and the levels above them are too low. The barrier can still be much higher, with so little water to carry a proton or hydrate the group that leaves."], "members": [{"member": "Si(OH)₃–OSiH₃", "ωB97M-V": 20.8, "PBE0-D3(BJ)": 21.8, "r²SCAN-D4": 10.5, "LC-ωPBE-D3(BJ)": 32.3, "CCSD(T)": 18.8, "ωB97M-V in C-PCM": 17.9}, {"member": "Si(OH)₃–OSi(OH)₃", "ωB97M-V": 9.7, "PBE0-D3(BJ)": 12.0, "r²SCAN-D4": 2.2, "LC-ωPBE-D3(BJ)": 20.9, "CCSD(T)": 7.6, "ωB97M-V in C-PCM": 7.6}], "agreement": {"margin": 4.0, "all methods": {"on_each_member's_sign": {"agree": 1, "disagree": 0, "too_close_to_tell": 1}, "on_each_pair's_order": {"agree": 1, "disagree": 0}}, "PBE0-D3(BJ) against ωB97M-V": {"on_each_member's_sign": {"agree": 2, "disagree": 0}, "on_each_pair's_order": {"agree": 1, "disagree": 0}, "mean_difference": 1.65, "mean_absolute_difference_as_percent_of_the_mean_size": 10.8, "mean_absolute_difference_in_changes_between_members_as_percent_of_their_mean_size": 11.7}, "r²SCAN-D4 against ωB97M-V": {"on_each_member's_sign": {"agree": 1, "disagree": 0, "too_close_to_tell": 1}, "on_each_pair's_order": {"agree": 1, "disagree": 0}, "mean_difference": -8.9, "mean_absolute_difference_as_percent_of_the_mean_size": 58.4, "mean_absolute_difference_in_changes_between_members_as_percent_of_their_mean_size": 25.2}, "LC-ωPBE-D3(BJ) against ωB97M-V": {"on_each_member's_sign": {"agree": 2, "disagree": 0}, "on_each_pair's_order": {"agree": 1, "disagree": 0}, "mean_difference": 11.3, "mean_absolute_difference_as_percent_of_the_mean_size": 74.4, "mean_absolute_difference_in_changes_between_members_as_percent_of_their_mean_size": 2.7}, "CCSD(T) against ωB97M-V": {"on_each_member's_sign": {"agree": 2, "disagree": 0}, "on_each_pair's_order": {"agree": 1, "disagree": 0}, "mean_difference": -2.05, "mean_absolute_difference_as_percent_of_the_mean_size": 13.4, "mean_absolute_difference_in_changes_between_members_as_percent_of_their_mean_size": 0.9}, "ωB97M-V in C-PCM against ωB97M-V": {"on_each_member's_sign": {"agree": 2, "disagree": 0}, "on_each_pair's_order": {"agree": 1, "disagree": 0}, "mean_difference": -2.5, "mean_absolute_difference_as_percent_of_the_mean_size": 16.4, "mean_absolute_difference_in_changes_between_members_as_percent_of_their_mean_size": 7.2}}}]}